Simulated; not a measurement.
{"capacitor": "A film of tetragonal (P4₂/nmc) HfO₂ (100), 8 cation planes thick, at the polar bulk's lattice, between Si-ended CoSi₂(001) electrodes", "model": "It's a periodic stack at 0 K, which starts as one domain with abrupt, coherent interfaces, though the search may move their outermost anions. One slab of the electrode joins the film's top to the next image's bottom, which shorts the capacitor. The cell's area is 26.2 Å², each plane has 2 of the film's cations, and the electrodes are strained onto it. Below, the bulk is a crystal that is held at the film's lattice in the plane, and relaxed across it. Unless a change is named, the film starts stoichiometric, with each face ending in half of a plane of O, one for each outermost cation. The face's indices are those of the fluorite's cube, and the fourfold axis lies in the plane, along the polar bulk's long axis. Polarisation is counted from the cubic fluorite's, with every O kept between its two planes of cations.", "method": "Plane-wave PAW DFT in VASP 6.6.1 at 520 eV, with 6 irreducible k-points, Gaussian smearing of 0.15 eV and no spin. For each face the learned potential PET-MAD proposed structures, from a basin-hopping search of the registry and the outermost atoms' places, at one orientation of the electrode. Where it found several low ones, they were ranked by three DFT steps each, in a film of 6 cation planes whose middle was held as in the bulk. The whole stack's atoms and its third cell vector were then relaxed in r²SCAN+rVV10, with PET-MAD proposing the steps. Every other method is a single point on that structure. A barrier is the distance from the Fermi level to the film's band edge, extrapolated to its outermost cations along the straight line of the electrostatic potential at its middle's atoms, whose slope is the field. In a polar (001) fluorite that line is fitted with a tail from each face, which falls to 31% a plane, so its field is the one that the middle would have without the faces' distortions. r²SCAN+rVV10's edges are those of a crystal that repeats the film's middle, on a Γ-centred mesh and without spin–orbit coupling. Each other method's edges are those, moved by its difference from r²SCAN+rVV10 in the bulk. r²SCAN+rVV10, PBEsol, LDA and RPBE, whose gaps are too small, are each self-consistent in the whole stack, as is TASK, whose gap is wider. The values with HSE06's edges keep r²SCAN+rVV10's potential and Fermi level in the stack. The polarisation is the Berry phase of the crystal that repeats the middle, and the displacement field adds the electrons' response to the film's field, by PBEsol's optical permittivity. A layer's offset is null where it lacks a fifth or more of the bulk's anions. A contact is a pair within 1.2 times the sum of its covalent radii, and isn't a bond where anions lie between two metals.", "known_errors": "These ideal interfaces miss our marks against measured ones, which are rough, oxidised and full of defects. Our 52 barriers with HSE06's edges are a mean of 0.6 eV (28%) off, counting three that we couldn't calculate as wholly wrong, and their changes between electrodes 0.47 eV (94%), with 71% of signs right. In GaN the Fermi level always came out too near the valence band, by up to 1.2 eV. In our own tests, HSE06 in the whole stack differed from its edges alone by a mean of 0.15 eV, and by up to 0.7 (25%). An electrode twice as thick moved two stacks' barriers by up to 0.07 eV (3%), and Quantum ESPRESSO matched VASP's PBEsol barriers to a mean of 0.01 eV (under 1%). These energies have no measured values to be checked against. Faces of nearly the same energy can have very different barriers, and the search can miss a lower one. Between HfO₂, Hf₀.₅Zr₀.₅O₂ and ZrO₂ on one electrode, beyond the usual shift between those films, 30% of the barriers differed by over 0.25 eV (14% of their mean), and the worst by 2.5 eV, which can reverse the change on switching. So such a difference may come from the face that was found, and not from the film or electrode.", "numerical_checks": "The relaxation took 7 DFT points, and left a largest force of 0.014 eV/Å. A single point with spin ended with no moment over 0.05 µB. A finer k-mesh moves PBEsol's barriers by up to 0.019 eV (0.4% of its gap), and the voltage across the film from 0.001 to 0.001 V.", "doubts": ["The electrode is strained by up to 5.6%.", "Some of these results are doubtful; see the notes after them."], "the_film's_bulk": {"lattice": "held at the film's in the plane", "atoms_in_its_cell": 12, "that_cell's_r²SCAN+rVV10_edges_A": [5.221, 5.012, 5.038], "angles_deg": [90.0, 90.0, 90.0], "gaps_eV": {"r²SCAN+rVV10": 5.2, "PBEsol": 4.57, "LDA": 4.48, "RPBE": 4.8, "TASK": 6.04, "HSE06": 6.28}, "the_polar_phase's_r²SCAN+rVV10_polarisation_across_the_film_uC_per_cm2": 54.8, "its_PBEsol_optical_permittivity": 5.0}, "the_electrodes": {"crystal": "fluorite-type CoSi₂", "face": "Si-ended CoSi₂(001)", "r²SCAN+rVV10_bulk_a_b_c_A": [5.307, 5.307, 5.307], "principal_strains_to_fit_the_film_percent": [-1.6, -5.6], "atomic_planes": 7, "atoms_in_its_first_plane": {"Si": 4}}, "against_the_polar_film": {"about": "Both capacitors have the same atoms and the polar bulk's lattice in the plane, and each has its own lowest interfaces.", "this_film": "Its middle turned polar.", "the_polar_film": "It stays polar, with 100% of the bulk's polarisation across its middle.", "energy_over_the_polar_capacitor_meV_per_formula_unit": {"r²SCAN+rVV10": -4.0, "PBEsol": -1.0, "LDA": 0.0, "RPBE": 0.0, "the_methods_agree_in_sign": "too close to tell", "PBEsol_on_a_finer_k-mesh": -2.0}, "the_same_for_the_bulk_crystals_in_that_plane_meV_per_formula_unit": {"r²SCAN+rVV10": 90.0, "PBEsol": 83.0, "LDA": 81.0, "RPBE": 84.0}}, "the_film": {"outcome": "Its middle turned polar.", "between_the_outermost_cation_planes_A": 17.7, "barriers_at_the_bottom_and_top_eV": {"HSE06's edges on r²SCAN+rVV10's line-up": {"for_electrons": [2.4, 2.4], "for_holes": [3.65, 3.65]}, "r²SCAN+rVV10": {"for_electrons": [2.03, 2.03], "for_holes": [2.94, 2.94]}, "PBEsol": {"for_electrons": [1.68, 1.68], "for_holes": [2.66, 2.66]}, "LDA": {"for_electrons": [1.57, 1.57], "for_holes": [2.68, 2.68]}, "RPBE": {"for_electrons": [1.9, 1.9], "for_holes": [2.67, 2.67]}, "TASK": {"for_electrons": [2.57, 2.57], "for_holes": [3.24, 3.24]}, "PBEsol_on_a_finer_k-mesh": {"for_electrons": [1.66, 1.66], "for_holes": [2.68, 2.68]}}, "upward_field_in_the_film_MV_per_cm": {"r²SCAN+rVV10": 0.0, "PBEsol": 0.0, "LDA": 0.0, "RPBE": 0.0, "TASK": 0.0}, "r²SCAN+rVV10_in_the_middle": {"upward_polarisation_of_its_structure_at_no_field_uC_per_cm2": 0.0, "upward_displacement_field_uC_per_cm2": 0.0, "strain_across_the_film_percent": -0.3}, "r²SCAN+rVV10_cation_planes_from_the_bottom": {"height_A": [0.0, 2.67, 5.0, 7.69, 10.02, 12.71, 15.04, 17.7], "cations'_offset_above_their_layer's_anions_A": [null, 0.09, -0.09, 0.09, -0.09, 0.09, -0.09, null], "that_offset_in_the_bulk_A": [0.0, 0.0, 0.0, 0.0, 0.0, 0.0, 0.0, 0.0], "states_at_the_Fermi_level_per_eV_and_cation": [0.11, 0.0086, 0.00024, 2.8e-05, 2.8e-05, 0.00024, 0.0086, 0.11], "nearest_phase_of_each_pair_of_neighbouring_layers": ["polar in the plane", "polar in the plane", "polar in the plane", "polar in the plane", "polar in the plane", "polar in the plane", "polar in the plane"], "cations'_mean_Bader_charge_e": [2.44, 2.66, 2.66, 2.66, 2.66, 2.66, 2.66, 2.44]}, "r²SCAN+rVV10_interfaces": {"bottom": {"outermost_cations_to_the_electrode's_first_plane_A": 2.46, "that_plane's_buckling_A": 0.11, "outermost_non-metals'_heights_beyond_those_cations_A": {"O": [0.83, 0.83]}, "contacts_from_the_film_to_the_electrode": [{"pair": "O–Si", "per_nm2": 7.6, "shortest_and_mean_A": [1.69, 1.69]}, {"pair": "Hf–Si", "per_nm2": 30.6, "shortest_and_mean_A": [2.93, 3.06]}], "the_film_is_reconstructed_here": "Its atoms under the outermost cations lie up to 0.9 Å from the bulk's sites.", "Bader_charge_of_the_electrode's_nearer_half_e_per_nm2": 2.66, "outermost_non-metals'_mean_Bader_charges_e": {"O": -1.48}, "search": "PET-MAD relaxed 192 structures, and DFT tried 3. In J/m² over the chosen one they had 0.00, 0.37, 0.44 in r²SCAN+rVV10, roughly, and 0.00, 0.27, 0.32 on PET-MAD."}, "top": {"outermost_cations_to_the_electrode's_first_plane_A": 2.46, "that_plane's_buckling_A": 0.12, "outermost_non-metals'_heights_beyond_those_cations_A": {"O": [0.82, 0.83]}, "contacts_from_the_film_to_the_electrode": [{"pair": "O–Si", "per_nm2": 7.6, "shortest_and_mean_A": [1.69, 1.69]}, {"pair": "Hf–Si", "per_nm2": 30.6, "shortest_and_mean_A": [2.93, 3.06]}], "the_film_is_reconstructed_here": "Its atoms under the outermost cations lie up to 0.9 Å from the bulk's sites.", "Bader_charge_of_the_electrode's_nearer_half_e_per_nm2": 2.66, "outermost_non-metals'_mean_Bader_charges_e": {"O": -1.48}, "search": "PET-MAD relaxed 192 structures, and DFT tried 2. In J/m² over the chosen one they had 0.00, 0.26 in r²SCAN+rVV10, roughly, and 0.00, 0.20 on PET-MAD."}}, "r²SCAN+rVV10_structure": {"formula": "O32Hf16Si16Co6", "cell_A": [[0.0, 5.012, 0.0], [-5.221, 0.0, 0.0], [0.0, 2.507, 30.866]], "atoms_x_y_z_A": "Si -3.92 3.80 -5.23; Si -3.92 1.29 -5.23; Si -1.31 1.29 -5.19; Si -1.31 3.79 -5.19; Co -2.63 0.03 -3.76; Co -5.20 2.54 -3.76; Si -3.91 1.30 -2.52; Si -3.92 3.80 -2.51; Si -1.32 3.78 -2.40; Si -1.29 1.27 -2.40; O -3.95 1.31 -0.83; O -3.88 3.82 -0.83; Hf -2.44 2.53 0.00; Hf -0.17 0.03 0.00; O -0.69 3.20 0.91; O -1.93 0.69 0.92; O -4.55 0.69 1.73; O -3.28 3.20 1.73; Hf -2.79 0.05 2.67; Hf -5.05 2.55 2.67; O -1.25 1.30 3.62; O -1.37 3.81 3.62; O -3.85 1.31 4.05; O -3.98 3.81 4.05; Hf -2.44 2.56 5.00; Hf -0.17 0.05 5.00; O -1.94 0.72 5.96; O -0.68 3.22 5.97; O -4.55 0.72 6.72; O -3.29 3.22 6.72; Hf -2.78 0.05 7.69; Hf -5.05 2.56 7.69; O -1.24 1.30 8.64; O -1.38 3.81 8.64; O -3.85 1.30 9.06; O -3.99 3.81 9.06; Hf -2.44 2.56 10.02; Hf -0.17 0.05 10.02; O -1.94 0.71 10.99; O -0.67 3.22 10.99; O -4.55 0.71 11.74; O -3.29 3.22 11.74; Hf -2.78 0.05 12.71; Hf -5.05 2.56 12.71; O -1.24 1.31 13.66; O -1.37 3.82 13.66; O -3.86 1.30 14.09; O -3.98 3.81 14.09; Hf -2.44 2.56 15.04; Hf -0.18 0.05 15.04; O -1.94 0.70 15.97; O -0.67 3.20 15.97; O -4.54 0.69 16.79; O -3.30 3.20 16.79; Hf -2.78 0.03 17.70; Hf -5.05 2.53 17.70; O -1.35 1.32 18.53; O -1.27 3.83 18.53; Si -3.93 3.78 20.10; Si -3.91 1.28 20.10; Si -1.30 1.31 20.22; Si -1.32 3.81 20.22; Co -0.02 0.03 21.47; Co -2.59 2.54 21.47; Si -3.92 1.29 22.89; Si -3.92 3.80 22.89; Si -1.31 3.80 22.93; Si -1.31 1.29 22.93; Co 0.00 2.54 24.29; Co -2.61 0.04 24.29"}}, "notes_on_the_results": {"doubts": ["In this stack, the film didn't keep its starting state throughout. Its middle turned polar."]}, "run_times": ["r²SCAN+rVV10 relaxation of the film's bulk crystal in VASP, 2 runs (12 atoms): 265 to 678 s each on 32 vCPUs (AMD EPYC).", "r²SCAN+rVV10, PBEsol, LDA, RPBE, TASK band edges of the film's bulk crystal in VASP, 2 runs (12 atoms): 100 to 105 s each on 32 vCPUs (AMD EPYC).", "HSE06 band edges of the film's bulk crystal in VASP, 2 runs (12 atoms): 1,671 to 2,167 s each on 32 vCPUs (AMD EPYC).", "r²SCAN+rVV10 Berry phases and PBEsol optical permittivity of the film's bulk crystal in VASP (12 atoms): 1,045 s on 32 vCPUs (AMD EPYC).", "r²SCAN+rVV10 relaxation of an electrode's bulk crystal in VASP (12 atoms): 708 s on 16 vCPUs (AMD EPYC).", "search for an interface's structure with the learned potential PET-MAD, 4 runs (46 atoms): 249 to 373 s each on 32 vCPUs (AMD EPYC).", "first relaxation of a capacitor with the learned potential PET-MAD, 11 runs (58 to 70 atoms): 9 to 22 s each on 8 vCPUs (AMD EPYC, Intel Xeon).", "r²SCAN+rVV10 relaxation of a capacitor in VASP, with steps from PET-MAD, 11 runs (58 to 70 atoms): 666 to 2,656 s each on 32 vCPUs (AMD EPYC, Intel Xeon).", "r²SCAN+rVV10 single point of a capacitor in VASP, with Bader charges by critic2, 2 runs (70 atoms): 379 to 430 s each on 32 vCPUs (AMD EPYC, Intel Xeon).", "PBEsol, LDA, RPBE single points of a capacitor in VASP, 2 runs (70 atoms): 325 to 326 s each on 32 vCPUs (AMD EPYC).", "PBEsol single point of a capacitor in VASP, 2 runs (70 atoms): 216 to 321 s each on 32 vCPUs (AMD EPYC).", "r²SCAN+rVV10 single point of a capacitor with spin in VASP, 2 runs (70 atoms): 872 to 1,054 s each on 32 vCPUs (AMD EPYC).", "TASK single point of a capacitor in VASP, 2 runs (70 atoms): 382 to 394 s each on 32 vCPUs (AMD EPYC).", "r²SCAN+rVV10 band edges and Berry phase of a crystal that repeats the film's middle in VASP, 2 runs (12 atoms): 68 to 78 s each on 32 vCPUs (AMD EPYC)."]}